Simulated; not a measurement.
{"title": "Ordered monolayers of R–NH₂ (R = 1H,1H,2H,2H-perfluorodecyl) on bare β-Mo₂N(001), with an N-rich top layer", "method": "Plane-wave PAW DFT in VASP 6.6.1, at 0 K with no vibrations. rev-vdW-DF2 relaxed the structures, and r²SCAN+rVV10, optB88-vdW and BEEF-vdW are single points on those. The three vdW-DFs use VASP's recommended PAW datasets at 500 eV, and r²SCAN+rVV10 harder ones at 600 eV. The single points have real-space projectors, a dipole correction and on a metal a finer mesh of k-points than the relaxations. Smearing is Gaussian, of 0.15 eV on a metal and otherwise 0.03, and energies are extrapolated to none. At each density, rigid molecules with extended chains were packed from random starts, the learned potential PET-MAD-S with D3 relaxed and varied the best of those, and DFT relaxed the lowest few. The free molecule is the lowest of up to four conformers, with its chain extended.", "known_errors": "This kind of calculation missed our marks against measured monolayers, each of which was compared at its measured density, or else at the one with the lowest energy per molecule. For 33 layers the change of work function was off by 0.5 to 0.6 eV (69 to 87%, by the functional), mostly too negative, which is about as poor as guessing one value. Only 8 of those were measured from a clean face, and there rev-vdW-DF2 was off by 0.4 eV (56%). The tilts of 22 were off by 23° (109%), mostly too large. The thicknesses of 13 were off by 18%, and the densities of 18 by 19%, both mostly too small. The energies are unchecked. A second, harder search of 55 random layers found a packing over 0.1 eV lower for 3 of them, by up to 0.3 eV (16%). It moved their changes of work function, which depend strongly on the packing, by about 0.14 eV (12%) on average, and by up to 1.6 eV. Finer k-points moved 16 layers' energies by at most 0.02 eV (0.3% on average). The layer is a perfect crystal with at most three molecules in its cell, on a flat face. So small a cell can space the heads unevenly, which overstates a layer's crowding. A real layer has disordered chains, domains and pinholes, and may rebuild the face, as thiolates do on Cu, Ag and Au by binding adatoms. The search started from the stated form of the head, with acidic protons free to move, so another form may be lower. No barrier to forming the layer, or to its falling apart, was calculated. The energies leave out the entropy that a gas loses on binding, and any solvent, so they don't by themselves say which density forms. ", "face": {"name": "bare β-Mo₂N(001), with an N-rich top layer", "made": "The slab was cut from the bulk crystal, with 4 atomic layers. The lowest 2 are held at the bulk's places. A wide search with a learned potential then found this form, in which the second layer's N have moved up into the top one. In rev-vdW-DF2, in our DFT code and a larger cell, it's 1.7 eV per nm² lower than the relaxed cut. It keeps the lattice constants of r²SCAN+rVV10, and was relaxed again in each layer's own cell.", "caveat": "In r²SCAN+rVV10 this slab can have weak magnetic moments, which may be an artefact of the functional. The values here are with no spin. A layer may bind the face as it was cut so much more strongly as to undo this form, which the search didn't try."}, "molecule": {"formula": "C₁₀H₆F₁₇N", "smiles": "NCCC(F)(F)C(F)(F)C(F)(F)C(F)(F)C(F)(F)C(F)(F)C(F)(F)C(F)(F)F", "R": "1H,1H,2H,2H-perfluorodecyl"}, "equation": "R–NH₂ → RNH₂*", "notation": "* marks what is on the face, and a negative energy is downhill from the clean face and the gas. A tilt is from the face's normal, and the thickness runs from the clean face's highest atom to each molecule's highest, both other than H, and is averaged over the cell's molecules. The change of work function is that of the vacuum level over the face, against that under the slab.", "layers": [{"molecules_per_nm²": 3.69, "area_per_molecule_Å²": 27.1, "molecules_in_the_cell": 2, "k_points": "5×7", "energy_of_the_equation_per_molecule_eV": {"rev-vdW-DF2": -1.77, "r²SCAN+rVV10": -2.15, "optB88-vdW": -2.3, "BEEF-vdW": -1.57}, "energy_per_area_in_rev-vdW-DF2_eV_per_nm²": -6.6, "change_of_work_function_eV": {"rev-vdW-DF2": -0.92, "r²SCAN+rVV10": -0.87, "optB88-vdW": -0.9, "BEEF-vdW": -0.84}, "work_function_of_the_clean_slab_eV": {"rev-vdW-DF2": 4.0, "r²SCAN+rVV10": 3.64, "optB88-vdW": 4.01, "BEEF-vdW": 3.96}, "tilt_of_each_tail_degrees": [29, 30], "thickness_Å": 13.8, "gauche_bonds_within_the_cell's_tails": 0, "each_molecule's_bonds_to_the_face_Å": ["N–Mo 2.29", "N–Mo 2.29"], "packings_relaxed_with_the_potential": 80, "DFT's_other_packings_above_it_eV_per_molecule": [0.01, 0.17]}, {"molecules_per_nm²": 2.77, "area_per_molecule_Å²": 36.1, "molecules_in_the_cell": 1, "k_points": "7×7", "energy_of_the_equation_per_molecule_eV": {"rev-vdW-DF2": -1.91, "r²SCAN+rVV10": -2.19, "optB88-vdW": -2.38, "BEEF-vdW": -1.74}, "energy_per_area_in_rev-vdW-DF2_eV_per_nm²": -5.3, "change_of_work_function_eV": {"rev-vdW-DF2": -0.43, "r²SCAN+rVV10": -0.37, "optB88-vdW": -0.43, "BEEF-vdW": -0.37}, "work_function_of_the_clean_slab_eV": {"rev-vdW-DF2": 4.0, "r²SCAN+rVV10": 3.63, "optB88-vdW": 4.01, "BEEF-vdW": 3.96}, "tilt_of_each_tail_degrees": [48], "thickness_Å": 11.7, "gauche_bonds_within_the_cell's_tails": 0, "each_molecule's_bonds_to_the_face_Å": ["N–Mo 2.28"], "packings_relaxed_with_the_potential": 65, "DFT's_other_packings_above_it_eV_per_molecule": [0.08, 0.14]}, {"molecules_per_nm²": 2.22, "area_per_molecule_Å²": 45.1, "molecules_in_the_cell": 2, "k_points": "5×5", "energy_of_the_equation_per_molecule_eV": {"rev-vdW-DF2": -1.93, "r²SCAN+rVV10": -2.27, "optB88-vdW": -2.39, "BEEF-vdW": -1.69}, "energy_per_area_in_rev-vdW-DF2_eV_per_nm²": -4.3, "change_of_work_function_eV": {"rev-vdW-DF2": -0.73, "r²SCAN+rVV10": -0.7, "optB88-vdW": -0.72, "BEEF-vdW": -0.68}, "work_function_of_the_clean_slab_eV": {"rev-vdW-DF2": 4.0, "r²SCAN+rVV10": 3.64, "optB88-vdW": 4.01, "BEEF-vdW": 3.96}, "tilt_of_each_tail_degrees": [58, 58], "thickness_Å": 10.0, "gauche_bonds_within_the_cell's_tails": 0, "each_molecule's_bonds_to_the_face_Å": ["N–Mo 2.31", "N–Mo 2.30"], "packings_relaxed_with_the_potential": 80, "DFT's_other_packings_above_it_eV_per_molecule": [0.03, 0.06]}], "between_the_densities": {"molecules_per_nm²_with_the_lowest_energy_per_molecule": {"rev-vdW-DF2": 2.22, "r²SCAN+rVV10": 2.22, "optB88-vdW": 2.22, "BEEF-vdW": 2.77}, "one_density_is_within_0.05_eV_of_the_lowest_in_every_method": false, "energy_of_each_added_molecule_eV": {"from 2.22 to 2.77 per nm²": {"rev-vdW-DF2": -1.8, "r²SCAN+rVV10": -1.9, "optB88-vdW": -2.4, "BEEF-vdW": -2.0}, "from 2.77 to 3.69 per nm²": {"rev-vdW-DF2": -1.4, "r²SCAN+rVV10": -2.0, "optB88-vdW": -2.0, "BEEF-vdW": -1.1}}, "note": "An added molecule's energy is a small difference between two layers, which magnifies their errors several times."}, "structure_of_one_layer": {"molecules_per_nm²": 3.69, "cell_Å": [[-3.004, 9.011, 0.0], [-6.007, 0.0, 0.0], [0.0, 0.0, 42.0]], "atoms_Å": ["Mo -6.01 3.00 1.00 held", "N -1.50 1.50 1.11 held", "Mo 0.00 0.00 1.22 held", "Mo -4.51 1.50 2.97 held", "N -3.00 0.00 3.09 held", "Mo -7.51 7.51 3.20 held", "Mo -3.01 9.00 5.08", "Mo -2.98 6.01 5.13", "Mo -7.54 7.51 6.99", "N -6.04 6.01 7.11", "Mo -4.47 7.42 6.99", "N -5.93 3.05 7.27", "Mo -3.00 0.00 1.00 held", "N -7.51 7.51 1.11 held", "Mo -6.01 6.01 1.22 held", "Mo -4.51 7.51 2.97 held", "N -3.00 6.01 3.09 held", "Mo -4.51 4.51 3.20 held", "Mo -6.01 6.00 5.05", "Mo -5.99 3.00 5.13", "Mo -4.50 4.58 6.99", "N -3.05 2.99 7.09", "Mo -7.49 4.43 6.95", "N -5.99 9.01 7.22", "Mo -3.00 6.01 1.00 held", "N -4.51 4.51 1.11 held", "Mo -3.00 3.00 1.22 held", "Mo -1.50 4.51 2.97 held", "N -6.01 3.00 3.09 held", "Mo -1.50 1.50 3.20 held", "Mo -3.02 2.99 5.05", "Mo -5.98 9.01 5.15", "Mo -1.46 1.56 6.99", "N -0.04 -0.02 7.16", "Mo -4.56 1.48 6.97", "N -2.94 5.95 7.25", "N -1.43 1.58 9.28", "C -2.64 2.06 9.97", "C -2.61 1.89 11.49", "C -4.00 1.93 12.07", "F -4.74 0.84 11.62", "F -4.70 3.05 11.66", "C -3.99 1.89 13.63", "F -3.35 0.73 13.99", "F -3.24 2.95 14.06", "C -5.39 1.95 14.35", "F -6.01 3.11 14.01", "F -6.15 0.91 13.89", "C -5.30 1.87 15.92", "F -4.69 0.69 16.25", "F -4.53 2.90 16.36", "C -6.68 1.95 16.66", "F -7.49 0.96 16.19", "F -7.25 3.15 16.36", "C -6.59 1.81 18.22", "F -5.80 2.80 18.71", "F -6.01 0.61 18.52", "C -7.97 1.87 18.96", "F -8.66 2.99 18.57", "F -8.70 0.77 18.62", "C -7.87 1.92 20.52", "F -7.36 3.10 20.94", "F -9.12 1.79 21.03", "F -7.10 0.92 20.99", "H -1.24 0.59 9.52", "H -0.61 2.13 9.54", "H -3.50 1.52 9.53", "H -2.79 3.12 9.70", "H -2.17 0.91 11.76", "H -1.99 2.67 11.96", "N -7.66 7.51 9.28", "C -7.01 6.44 10.05", "C -7.08 6.56 11.57", "C -8.48 6.42 12.15", "F -9.06 5.24 11.71", "F -9.32 7.44 11.73", "C -8.47 6.39 13.71", "F -7.82 5.25 14.09", "F -7.73 7.46 14.14", "C -9.87 6.45 14.44", "F -10.49 7.62 14.10", "F -10.63 5.41 13.97", "C -9.78 6.36 16.01", "F -9.18 5.19 16.34", "F -9.01 7.39 16.45", "C -11.17 6.45 16.75", "F -11.98 5.46 16.28", "F -11.74 7.65 16.45", "C -11.08 6.31 18.31", "F -10.29 7.31 18.81", "F -10.51 5.11 18.61", "C -12.47 6.38 19.04", "F -13.16 7.49 18.65", "F -13.20 5.28 18.70", "C -12.38 6.42 20.61", "F -11.88 7.60 21.02", "F -13.64 6.29 21.10", "F -11.61 5.42 21.08", "H -7.32 8.43 9.58", "H -8.68 7.50 9.43", "H -5.94 6.41 9.76", "H -7.44 5.48 9.71", "H -6.46 5.77 12.02", "H -6.67 7.53 11.91"]}, "run_times": ["rev-vdW-DF2 relaxation of a molecule in VASP, with the learned potential PET-MAD-S choosing the steps, 2 runs (34 atoms): 573 to 950 s each on 32 vCPUs (AMD EPYC, Intel Xeon).", "single points of a molecule in VASP, in rev-vdW-DF2, optB88-vdW, BEEF-vdW (34 atoms): 1,063 s on 32 vCPUs (AMD EPYC).", "single points of a molecule in VASP, in r²SCAN+rVV10 (34 atoms): 461 s on 32 vCPUs (AMD EPYC).", "search over packings with the learned potential PET-MAD-S and D3, 2 runs (104 to 128 atoms): 728 to 865 s each on 32 vCPUs (AMD EPYC).", "rev-vdW-DF2 relaxation in VASP, with the learned potential PET-MAD-S choosing the steps, 11 runs (58 to 128 atoms): 2,147 to 33,334 s each on 32 vCPUs (AMD EPYC, Intel Xeon).", "rev-vdW-DF2 relaxation in VASP, with the learned potential PET-MAD-S choosing the steps, 3 runs (24 to 36 atoms): 1,240 to 2,293 s each on 16 vCPUs (AMD EPYC, Intel Xeon).", "single points in VASP, in rev-vdW-DF2, optB88-vdW, BEEF-vdW, 6 runs (58 to 128 atoms): 2,815 to 12,290 s each on 32 vCPUs (AMD EPYC, Intel Xeon).", "single points in VASP, in r²SCAN+rVV10, 5 runs (24 to 104 atoms): 2,616 to 13,042 s each on 32 vCPUs (AMD EPYC, Intel Xeon).", "single points in VASP, in rev-vdW-DF2, with spin, 3 runs (58 to 128 atoms): 1,695 to 7,273 s each on 32 vCPUs (AMD EPYC).", "rev-vdW-DF2 relaxation in VASP, with ASE's BFGS choosing the steps (36 atoms): 5,961 s on 16 vCPUs (AMD EPYC).", "single points in VASP, in rev-vdW-DF2, optB88-vdW, BEEF-vdW, 2 runs (24 to 36 atoms): 2,092 to 4,713 s each on 16 vCPUs (Intel Xeon).", "search over packings with the learned potential PET-MAD-S and D3 (58 atoms): 252 s on 16 vCPUs (Intel Xeon).", "rev-vdW-DF2 relaxation in VASP, with ASE's BFGS choosing the steps, 3 runs (60 to 128 atoms): 3,727 to 9,096 s each on 32 vCPUs (AMD EPYC, Intel Xeon).", "single points in VASP, with no result as it ran out of memory: 5,082 s on 32 vCPUs (Intel Xeon).", "single points in VASP, in r²SCAN+rVV10 (128 atoms): 10,198 s on 60 vCPUs (AMD EPYC)."]}